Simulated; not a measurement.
{"series": "Selective deposition: HfCl₄ [hafnium tetrachloride] on a layer of each inhibitor on bare Co(0001)", "what_changes": "the inhibitor", "about": "These values are gathered from the members' own records, and the series may have further members that aren't given here. A pair of members is compared in the methods that have both. The methods disagree on it if two put it in opposite orders, each by more than any stated margin, and it's otherwise too close to tell if one is within that margin. Signs are counted likewise. A percentage is null where the mean size is within the margin. Agreement between methods doesn't show that they're right.", "quantities": [{"quantity": "the whole precursor's adsorption energy on the full layer, in eV", "methods_and_checks": ["Plane-wave PAW DFT on slabs in the DFT code. Learned potentials proposed the structures, r²SCAN+rVV10 converged them, and any other method is a single point on those. Energies have no zero-point terms. Each member has the fastest of its searched reactions, by transition-state theory at 250 °C and 10 Pa, so the sort can change along the series. A product can fall back until its by-product leaves, or until a further step uses it up, which is assumed to take a second. An H atom that splits off an arriving molecule on a metal is assumed not to return. The layer is one packing in a small periodic cell, on an ideal slab, and a missing molecule repeats in every cell. A real layer has a range of gaps, and boundaries and dirt, and can spread aside to make room. A co-reactant can also change it, as by hydrolysing a silane's remaining ligands. So these numbers don't say whether a real film grows. No barrier in a layer has been checked against a measurement. Forty cases on layers were searched again, from another seed and with twice the effort. In r²SCAN+rVV10, 76 bound states moved by 0.06 eV on average (5% of the binding), and three were lower by 0.2 to 0.9 eV. 126 reactions' tops moved by 0.15 eV (13% of their mean distance from the gas's level): 12 were lower by 0.2 to 1.3 eV, and 14 higher by 0.2 to 1.0. So the fastest rate at 250 °C moved over a hundredfold on 17 of 75 faces. Both searches share their potentials and their rules for sites, and can miss the same path. These are calculated steps on ideal slabs, and no forecast of whether or where a film grows, even where the methods agree. A rule that we built on such steps called 22 of 50 published cases of selective deposition rightly (44%), where always saying “no selectivity” gets 25."], "members": [{"member": "AcOH [acetic acid]", "r²SCAN+rVV10": -0.36, "rev-vdW-DF2": -0.29, "optB88-vdW": -0.45}, {"member": "BuPO₃H₂ [butylphosphonic acid]", "r²SCAN+rVV10": -0.35, "rev-vdW-DF2": -0.29, "optB88-vdW": -0.46}, {"member": "BuSH [butanethiol]", "r²SCAN+rVV10": -0.31, "rev-vdW-DF2": -0.25, "optB88-vdW": -0.4}, {"member": "EtOH [ethanol]", "note": "It binds more strongly beyond a barrier to its entry.", "r²SCAN+rVV10": -0.38, "rev-vdW-DF2": -0.32, "optB88-vdW": -0.49}, {"member": "Si(nPr)(OMe)₃ [trimethoxy(propyl)silane]", "r²SCAN+rVV10": -2.34, "rev-vdW-DF2": -2.14, "optB88-vdW": -2.51}, {"member": "SiMe₂(NMe₂)₂ [bis(dimethylamino)dimethylsilane]", "r²SCAN+rVV10": -2.4, "rev-vdW-DF2": -2.03, "optB88-vdW": -2.1}, {"member": "SiMe₃(NMe₂) [(dimethylamino)trimethylsilane]", "note": "It binds more strongly beyond a barrier to its entry.", "r²SCAN+rVV10": -0.63, "rev-vdW-DF2": -0.55, "optB88-vdW": -0.78}, {"member": "aniline", "r²SCAN+rVV10": -2.12, "rev-vdW-DF2": -1.79, "optB88-vdW": -1.94}, {"member": "butanal", "r²SCAN+rVV10": -0.36, "rev-vdW-DF2": -0.3, "optB88-vdW": -0.47}, {"member": "hexyne [3-hexyne]", "r²SCAN+rVV10": -0.42, "rev-vdW-DF2": -0.36, "optB88-vdW": -0.53}]}, {"quantity": "the energy of the fastest reaction's top on the full layer, from the reactants, in eV", "methods_and_checks": ["Plane-wave PAW DFT on slabs in the DFT code. Learned potentials proposed the structures, r²SCAN+rVV10 converged them, and any other method is a single point on those. Energies have no zero-point terms. Each member has the fastest of its searched reactions, by transition-state theory at 250 °C and 10 Pa, so the sort can change along the series. A product can fall back until its by-product leaves, or until a further step uses it up, which is assumed to take a second. An H atom that splits off an arriving molecule on a metal is assumed not to return. The layer is one packing in a small periodic cell, on an ideal slab, and a missing molecule repeats in every cell. A real layer has a range of gaps, and boundaries and dirt, and can spread aside to make room. A co-reactant can also change it, as by hydrolysing a silane's remaining ligands. So these numbers don't say whether a real film grows. No barrier in a layer has been checked against a measurement. Forty cases on layers were searched again, from another seed and with twice the effort. In r²SCAN+rVV10, 76 bound states moved by 0.06 eV on average (5% of the binding), and three were lower by 0.2 to 0.9 eV. 126 reactions' tops moved by 0.15 eV (13% of their mean distance from the gas's level): 12 were lower by 0.2 to 1.3 eV, and 14 higher by 0.2 to 1.0. So the fastest rate at 250 °C moved over a hundredfold on 17 of 75 faces. Both searches share their potentials and their rules for sites, and can miss the same path. These are calculated steps on ideal slabs, and no forecast of whether or where a film grows, even where the methods agree. A rule that we built on such steps called 22 of 50 published cases of selective deposition rightly (44%), where always saying “no selectivity” gets 25."], "members": [{"member": "AcOH [acetic acid]", "note": "[C₂H₃O₂]* + HfCl₄ → Cl* + [C₂H₃O₂]HfCl₃*, where the inhibitor's group is in square brackets. Its top is a constrained structure, and no saddle.", "r²SCAN+rVV10": -0.16, "rev-vdW-DF2": -0.49, "optB88-vdW": -0.71}, {"member": "BuPO₃H₂ [butylphosphonic acid]", "note": "[C₄H₁₀O₃P]* + HfCl₄ → Cl* + [C₄H₁₀O₃P]HfCl₃*, where the inhibitor's group is in square brackets. Its top is a constrained structure, and no saddle. Somewhere on its path other bonds changed too, or an inhibitor was pushed up.", "rev-vdW-DF2": 2.56, "optB88-vdW": 2.37}, {"member": "BuSH [butanethiol]", "note": "[C₄H₉S]* + HfCl₄ → Cl* + [C₄H₉S]HfCl₃, where the inhibitor's group is in square brackets. ", "rev-vdW-DF2": 1.78, "optB88-vdW": 1.55}, {"member": "EtOH [ethanol]", "note": "HfCl₄ → HfCl₃* + Cl*. Its top is a constrained structure, and no saddle. Somewhere on its path inhibitors have moved across the face, with no barrier calculated for that.", "r²SCAN+rVV10": -0.05, "rev-vdW-DF2": 0.23, "optB88-vdW": 0.02}, {"member": "Si(nPr)(OMe)₃ [trimethoxy(propyl)silane]", "note": "HfCl₄ → HfCl₃* + Cl*. It rises to its products."}, {"member": "SiMe₂(NMe₂)₂ [bis(dimethylamino)dimethylsilane]", "note": "HfCl₄ → HfCl₃* + Cl*.", "r²SCAN+rVV10": -2.09, "rev-vdW-DF2": -1.8, "optB88-vdW": -1.88}, {"member": "SiMe₃(NMe₂) [(dimethylamino)trimethylsilane]", "note": "HfCl₄ → HfCl₄*, between the inhibitors. Its top is a constrained structure, and no saddle. Somewhere on its path inhibitors have moved across the face, with no barrier calculated for that.", "r²SCAN+rVV10": -0.51, "rev-vdW-DF2": -0.39, "optB88-vdW": -0.71}, {"member": "aniline", "note": "[C₆H₅N]H* + HfCl₄ → [C₆H₅N]HfCl₃* + HCl, where the inhibitor's group is in square brackets. Its top is a constrained structure, and no saddle. The path was still rising at its top, so the true one may be higher, unless that rise was only the springs' strain.", "r²SCAN+rVV10": -0.33, "rev-vdW-DF2": -0.49, "optB88-vdW": -0.7}, {"member": "butanal", "note": "[C₄H₇O]* + HfCl₄ → Cl* + [C₄H₇O]HfCl₃*, where the inhibitor's group is in square brackets. Its top is a constrained structure, and no saddle.", "r²SCAN+rVV10": 2.34, "rev-vdW-DF2": 2.69, "optB88-vdW": 2.56}, {"member": "hexyne [3-hexyne]", "note": "No attack on the inhibitor was searched, since none of the usual sorts suits it and this precursor. The products of scission of its Hf–Cl bond didn't keep their bonds as DFT relaxed them."}]}, {"quantity": "the whole precursor's adsorption energy on the layer with one molecule missing, in eV", "methods_and_checks": ["Plane-wave PAW DFT on slabs in the DFT code. Learned potentials proposed the structures, r²SCAN+rVV10 converged them, and any other method is a single point on those. Energies have no zero-point terms. Each member has the fastest of its searched reactions, by transition-state theory at 250 °C and 10 Pa, so the sort can change along the series. A product can fall back until its by-product leaves, or until a further step uses it up, which is assumed to take a second. An H atom that splits off an arriving molecule on a metal is assumed not to return. The layer is one packing in a small periodic cell, on an ideal slab, and a missing molecule repeats in every cell. A real layer has a range of gaps, and boundaries and dirt, and can spread aside to make room. A co-reactant can also change it, as by hydrolysing a silane's remaining ligands. So these numbers don't say whether a real film grows. No barrier in a layer has been checked against a measurement. Forty cases on layers were searched again, from another seed and with twice the effort. In r²SCAN+rVV10, 76 bound states moved by 0.06 eV on average (5% of the binding), and three were lower by 0.2 to 0.9 eV. 126 reactions' tops moved by 0.15 eV (13% of their mean distance from the gas's level): 12 were lower by 0.2 to 1.3 eV, and 14 higher by 0.2 to 1.0. So the fastest rate at 250 °C moved over a hundredfold on 17 of 75 faces. Both searches share their potentials and their rules for sites, and can miss the same path. These are calculated steps on ideal slabs, and no forecast of whether or where a film grows, even where the methods agree. A rule that we built on such steps called 22 of 50 published cases of selective deposition rightly (44%), where always saying “no selectivity” gets 25."], "members": [{"member": "AcOH [acetic acid]", "r²SCAN+rVV10": -2.28, "rev-vdW-DF2": -2.18, "optB88-vdW": -2.4}, {"member": "BuPO₃H₂ [butylphosphonic acid]", "r²SCAN+rVV10": -0.45, "rev-vdW-DF2": -0.49, "optB88-vdW": -0.73}, {"member": "BuSH [butanethiol]", "r²SCAN+rVV10": -0.44, "rev-vdW-DF2": -0.38, "optB88-vdW": -0.59}, {"member": "EtOH [ethanol]", "note": "It binds more strongly beyond a barrier to its entry.", "r²SCAN+rVV10": -0.37, "rev-vdW-DF2": -0.29, "optB88-vdW": -0.45}, {"member": "Si(nPr)(OMe)₃ [trimethoxy(propyl)silane]", "r²SCAN+rVV10": -2.35, "rev-vdW-DF2": -2.11, "optB88-vdW": -2.2}, {"member": "SiMe₃(NMe₂) [(dimethylamino)trimethylsilane]", "r²SCAN+rVV10": -2.53, "rev-vdW-DF2": -2.26, "optB88-vdW": -2.37}, {"member": "aniline", "r²SCAN+rVV10": -2.54, "rev-vdW-DF2": -2.24, "optB88-vdW": -2.34}, {"member": "butanal", "r²SCAN+rVV10": -0.36, "rev-vdW-DF2": -0.16, "optB88-vdW": -0.31}, {"member": "hexyne [3-hexyne]", "r²SCAN+rVV10": -0.66, "rev-vdW-DF2": -0.55, "optB88-vdW": -0.78}]}, {"quantity": "the energy of the fastest reaction's top on the layer with one molecule missing, from the reactants, in eV", "methods_and_checks": ["Plane-wave PAW DFT on slabs in the DFT code. Learned potentials proposed the structures, r²SCAN+rVV10 converged them, and any other method is a single point on those. Energies have no zero-point terms. Each member has the fastest of its searched reactions, by transition-state theory at 250 °C and 10 Pa, so the sort can change along the series. A product can fall back until its by-product leaves, or until a further step uses it up, which is assumed to take a second. An H atom that splits off an arriving molecule on a metal is assumed not to return. The layer is one packing in a small periodic cell, on an ideal slab, and a missing molecule repeats in every cell. A real layer has a range of gaps, and boundaries and dirt, and can spread aside to make room. A co-reactant can also change it, as by hydrolysing a silane's remaining ligands. So these numbers don't say whether a real film grows. No barrier in a layer has been checked against a measurement. Forty cases on layers were searched again, from another seed and with twice the effort. In r²SCAN+rVV10, 76 bound states moved by 0.06 eV on average (5% of the binding), and three were lower by 0.2 to 0.9 eV. 126 reactions' tops moved by 0.15 eV (13% of their mean distance from the gas's level): 12 were lower by 0.2 to 1.3 eV, and 14 higher by 0.2 to 1.0. So the fastest rate at 250 °C moved over a hundredfold on 17 of 75 faces. Both searches share their potentials and their rules for sites, and can miss the same path. These are calculated steps on ideal slabs, and no forecast of whether or where a film grows, even where the methods agree. A rule that we built on such steps called 22 of 50 published cases of selective deposition rightly (44%), where always saying “no selectivity” gets 25."], "members": [{"member": "AcOH [acetic acid]", "note": "[C₂H₃O₂]* + HfCl₄ → Cl* + [C₂H₃O₂]HfCl₃*, where the inhibitor's group is in square brackets. Its top is a constrained structure, and no saddle.", "r²SCAN+rVV10": -1.88, "rev-vdW-DF2": -1.82, "optB88-vdW": -2.07}, {"member": "BuPO₃H₂ [butylphosphonic acid]", "note": "HfCl₄ → HfCl₃* + Cl*. Its top is a constrained structure, and no saddle. Somewhere on its path inhibitors have moved across the face, with no barrier calculated for that.", "r²SCAN+rVV10": -0.5, "rev-vdW-DF2": -0.02, "optB88-vdW": -0.36}, {"member": "BuSH [butanethiol]", "note": "[C₄H₉S]* + HfCl₄ → Cl* + [C₄H₉S]HfCl₃, where the inhibitor's group is in square brackets. Its top is a constrained structure, and no saddle. Its products apart lie higher still.", "r²SCAN+rVV10": 0.04, "rev-vdW-DF2": 0.41, "optB88-vdW": 0.01}, {"member": "EtOH [ethanol]", "note": "[C₂H₅O]* + HfCl₄ → Cl* + [C₂H₅O]HfCl₃, where the inhibitor's group is in square brackets, and the product has changes beyond this equation (with all the products on the surface, 1 more Cl parted from the Hf). Its top is a constrained structure, and no saddle. Somewhere on its path other bonds changed too, or an inhibitor was pushed up.", "r²SCAN+rVV10": -0.07, "rev-vdW-DF2": 0.1, "optB88-vdW": -0.08}, {"member": "Si(nPr)(OMe)₃ [trimethoxy(propyl)silane]", "note": "[C₃H₉O₃Si]* + HfCl₄ → Cl* + [C₃H₉O₃Si]HfCl₃*, where the inhibitor's group is in square brackets. Its top is a constrained structure, and no saddle.", "r²SCAN+rVV10": -2.36, "rev-vdW-DF2": -2.13, "optB88-vdW": -2.2}, {"member": "SiMe₃(NMe₂) [(dimethylamino)trimethylsilane]", "note": "HfCl₄ → HfCl₃* + Cl*. Its top is a constrained structure, and no saddle.", "r²SCAN+rVV10": -2.41, "rev-vdW-DF2": -2.14, "optB88-vdW": -2.25}, {"member": "aniline", "note": "HfCl₄ → HfCl₃* + Cl*.", "r²SCAN+rVV10": -2.42, "rev-vdW-DF2": -2.15, "optB88-vdW": -2.22}, {"member": "butanal", "note": "[C₄H₇O]* + HfCl₄ → Cl* + [C₄H₇O]HfCl₃*, where the inhibitor's group is in square brackets. Its top is a constrained structure, and no saddle.", "r²SCAN+rVV10": 0.24, "rev-vdW-DF2": 0.66, "optB88-vdW": 0.47}, {"member": "hexyne [3-hexyne]", "note": "HfCl₄ → HfCl₃* + Cl*. Its top is a constrained structure, and no saddle.", "r²SCAN+rVV10": -0.62, "rev-vdW-DF2": -0.35, "optB88-vdW": -0.59}]}]}